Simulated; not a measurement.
{"formula": "RbBa2TaO5", "space_group": "Immm", "property": "effective masses", "method": {"name": "r²SCAN without spin–orbit coupling or phonons, as the bare bands' conductivity masses, averaged over each edge's carriers at 300 K", "program": "The DFT code and BoltzTraP2 26.3.1", "known_error": "We have no test on bands as narrow as its holes', whose masses depend strongly on the functional, and whose real carriers often hop as small polarons, while in our tests the electrons' masses of 12 semiconductors were 8% off HSE06's."}, "notes": ["A carrier's mass is the harmonic mean over directions.", "The distance to the next band is the least at one k-point, among the states within 0.1 eV of the edge.", "Coordinates of k are in the reciprocal axes of the conventional cell.", "The remaining notes are on the crystal's structure and ground state.", "In a wide-gap oxide of Ti, V, Nb, Ta, Mo or W, the gap in r²SCAN is typically 0 to 15% below the measured edge of absorption, by our tests."], "structure": {"cell": {"a": 4.059, "b": 6.529, "c": 12.078}, "sites": [["Rb", "2a", 0, 0, 0], ["Ba", "4j", 0.5, 0, 0.274], ["Ta", "2c", 0.5, 0.5, 0], ["O", "2d", 0.5, 0, 0.5], ["O", "8l", 0, 0.2086, 0.3785]], "relaxed_in": "r²SCAN", "starting_structure": "a guess, made by putting other elements into another crystal's structure, and relaxing or resizing it with learned potentials"}, "values": {"electron_mass_mₑ": 1.6, "electron_masses_by_direction_mₑ": {"along c": 0.94, "along b": 1.4, "along a": 7.1}, "electron_density_of_states_mass_mₑ": 2.5, "effective_density_of_conduction_states_at_300_K_per_cm3": 1e+20, "conduction_bottom_at": "zone-boundary point k = (0, 0, 1)", "distance_to_the_next_conduction_band_eV": 0.42, "hole_mass_mₑ": 5.7, "hole_masses_by_direction_mₑ": {"along b": 4.0, "along c": 7.2, "along a": 7.6}, "hole_density_of_states_mass_mₑ": 13, "effective_density_of_valence_states_at_300_K_per_cm3": 1.1e+21, "valence_top_at": "near k = (0, 0.22, 0)", "distance_to_the_next_valence_band_eV": 0.08}, "ground_state": {"method": "r²SCAN", "program": "dft", "energy_above_hull_meV_per_atom": 4, "magnetic_order": "none"}, "run_times": {"this_property": ["r²SCAN single point with band energies, 2 runs (9 atoms, 72 k-points): 12 s (bands at 1 k-point) and 18 s (bands at 65 k-points) on 4 vCPUs (Intel Xeon).", "r²SCAN single point with band energies, 4 runs (9 atoms, 72 k-points): from 7 s (bands at 295 k-points) to 18 s (bands at 320 k-points) on 16 vCPUs (Intel Xeon), summing to 44 s.", "BoltzTraP2, band interpolation and Boltzmann transport (9 atoms, 7 bands, 577 irreducible k-points): 6 s on 4 vCPUs (AMD EPYC).", "Together these used 14 vCPU-minutes."]}}